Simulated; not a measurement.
{"property": "segregation of a dopant, solute or vacancy to a planar fault", "host": "RhAl", "host_structure": "B2", "fault": "antiphase boundary on (1 1 0), with a shift of 1/2[1 -1 1]", "guest": "Ta on a site of Al", "series": ["Guests on sites of Al at the antiphase boundary on (1 1 0), with a shift of 1/2[1 -1 1] in B2 RhAl"], "definition": "A segregation energy is that of the cell with the guest at a site, less that with it at the reference, 11.6 Å from the fault's middle. A negative one means that the fault binds the guest. As the clean fault relaxed, its two sides moved 0.8 Å sideways from the ideal structure's.", "method": "r²SCAN, with plane waves and PAW, in a fixed periodic cell of 132 sites, in which the faults lie 23 Å apart and the guest 8.4 Å from its images. The learned potential PET-MAD, which knows no charge, relaxed 15 starts, with the guest or its neighbours pushed off each site. r²SCAN relaxed every atom, from each ideal site, keeping each start's symmetry. The plane waves faded out smoothly about a cutoff of 450 eV, with Gaussian smearing of 0.2 eV, and energies are taken to zero width. It was relaxed on 3×3×1 k-points, and its energy is on 9×8×2. The DFT code's search for lower electronic states ran on each final structure, on the coarser mesh, and included magnetic ones. PBEsol and RPBE repeated the main sites as single points on r²SCAN's structures, at 360 and 360 eV. The structures were scaled by 0.998 for PBEsol and 1.014 for RPBE, which brings the pure host to that functional's own volume. There is no spin–orbit coupling, and no vibration or temperature. Neighbours are listed out to 3.15 Å, or to 1.22 times the nearest one's distance if that is more.", "known_errors": "These segregation energies haven't been checked against measurements. Wider or longer cells, or denser k-meshes, moved the energies of ten substitutional solutes in nonmagnetic elemental metals by 0.005 eV (5%) on average, and at most by 0.02. Larger cells weren't tried in compounds. A search with three times the starts and no symmetry changed one of 13 cases drawn at random, none of them an interstitial, by over 0.01 eV. That was Ni in TiN, by 0.06, which can leave its site in several directions. A metal's expansion is an estimate, corrected by the finer mesh's stress and a guessed stiffness, and can differ by 0.05 Å from its relaxed structure's.", "segregation_energy_on_the_site_nearest_the_fault's_middle_eV": {"r2SCAN": -0.987, "PBEsol": -0.895, "RPBE": -0.829}, "agreement": "The methods agree on the sign. They span 0.158, or 17% of their mean size.", "sites": [{"height_ang": 1.07, "segregation_energy_eV": {"r2SCAN": -0.987, "PBEsol": -0.895, "RPBE": -0.829}, "r2SCAN": {"without_the_guest": {"neighbours_ang": "1 Rh at 2.560, 2 Rh at 2.568, 2 Rh at 2.594, 2 Rh at 2.648, 2 Al at 2.847, 1 Al at 2.946, 2 Al at 2.979, 1 Al at 3.026", "bader_charge_e": 2.0}, "neighbours_ang": "1 Rh at 2.545, 2 Rh at 2.563, 2 Rh at 2.627, 2 Rh at 2.687, 2 Al at 2.888, 1 Al at 3.002, 1 Al at 3.008, 1 Al at 3.027, 1 Al at 3.062", "move_off_the_site_ang": 0.05, "bader_charge_e": 1.46, "segregation_on_the_coarser_mesh_eV": -0.997}}, {"height_ang": 3.18, "segregation_energy_eV": {"r2SCAN": -0.653, "PBEsol": -0.61, "RPBE": -0.568}, "r2SCAN": {"without_the_guest": {"neighbours_ang": "2 Rh at 2.518, 4 Rh at 2.580, 2 Rh at 2.621, 1 Al at 2.946, 2 Al at 2.979, 1 Al at 2.987, 1 Al at 3.003, 1 Al at 3.026", "bader_charge_e": 2.14}, "neighbours_ang": "2 Rh at 2.543, 2 Rh at 2.599, 2 Rh at 2.604, 2 Rh at 2.670, 1 Al at 2.988, 2 Al at 3.008, 1 Al at 3.029, 1 Al at 3.039, 1 Al at 3.052", "move_off_the_site_ang": 0.02, "bader_charge_e": 1.56, "segregation_on_the_coarser_mesh_eV": -0.657}}, {"height_ang": 5.31, "segregation_energy_eV": {"r2SCAN": -0.224}, "r2SCAN": {"without_the_guest": {"neighbours_ang": "2 Rh at 2.539, 4 Rh at 2.580, 2 Rh at 2.595, 3 Al at 2.979, 2 Al at 2.986, 1 Al at 3.003", "bader_charge_e": 2.15}, "neighbours_ang": "2 Rh at 2.565, 4 Rh at 2.601, 2 Rh at 2.631, 2 Al at 3.009, 2 Al at 3.022, 1 Al at 3.029, 1 Al at 3.034", "move_off_the_site_ang": 0.01, "bader_charge_e": 1.55, "segregation_on_the_coarser_mesh_eV": -0.239}}, {"height_ang": 9.53, "segregation_energy_eV": {"r2SCAN": -0.008}, "r2SCAN": {"without_the_guest": {"neighbours_ang": "2 Rh at 2.570, 6 Rh at 2.580, 5 Al at 2.979, 1 Al at 2.984", "bader_charge_e": 2.15}, "neighbours_ang": "6 Rh at 2.601, 2 Rh at 2.611, 2 Al at 3.010, 4 Al at 3.021", "move_off_the_site_ang": 0.0, "bader_charge_e": 1.54, "segregation_on_the_coarser_mesh_eV": -0.013}}, {"height_ang": 11.64, "role": "the reference", "stands_at_eV": 0.0, "r2SCAN": {"without_the_guest": {"neighbours_ang": "8 Rh at 2.579, 6 Al at 2.979", "bader_charge_e": 2.15}, "neighbours_ang": "8 Rh at 2.604, 2 Al at 3.010, 4 Al at 3.019", "move_off_the_site_ang": 0.0, "bader_charge_e": 1.54}}], "relaxation_volume_at_the_reference_from_the_cell's_pressure_r2SCAN_ang3": 7.5, "clean_fault_r2SCAN": {"energy_mJ_per_m2": 744, "expansion_along_the_normal_ang": 0.2, "volume_for_each_site_ang3": 13.33}, "perfect_crystal_r2SCAN": {"space_group": "Pm-3m (221)", "unstrained_cell_to_which_the_indices_refer": {"a_ang": 2.979, "b_ang": 2.979, "c_ang": 2.979, "alpha": 90.0, "beta": 90.0, "gamma": 90.0}, "bulk_modulus_at_fixed_shape_and_sites_GPa": 213}, "structures_r2SCAN": {"about": "The atoms are those nearest the guest, in Å from it, with z along the fault's normal.", "cell_ang": [[0.0, 8.425, 0.0], [-8.936, 0.0, 0.0], [-1.489, 0.828, 23.366]], "at_a_height_of_1.07_ang": ["Ta 0.000 0.000 0.000", "Rh 0.006 1.143 -2.273", "Rh 1.498 -2.076 0.125", "Rh -1.495 -2.077 0.129", "Rh -1.494 2.156 0.123", "Rh 1.500 2.156 0.124", "Rh -1.493 -0.017 2.232", "Rh 1.501 -0.018 2.230", "Al -1.530 -0.969 -2.247", "Al 1.536 -0.967 -2.248", "Al -3.001 0.029 0.027", "Al 3.008 0.030 0.026", "Al 0.004 2.103 2.177", "Al 0.004 -2.146 2.185", "Rh 0.005 -3.061 -2.274", "Rh -2.968 1.148 -2.275", "Rh 2.979 1.149 -2.276", "Al 0.004 -4.186 0.030", "Al -1.494 3.280 -2.203", "Al 1.500 3.280 -2.203", "Al -2.987 2.089 2.169", "Al 2.994 2.090 2.169", "Al -2.984 -2.129 2.170", "Al 2.991 -2.129 2.169", "Al 0.004 -0.030 4.293", "Rh 0.003 -0.878 -4.384", "Al -1.498 1.218 -4.322", "Al 1.506 1.218 -4.323"], "at_the_reference": ["Ta 0.000 0.000 0.000", "Rh 1.504 -2.123 -0.001", "Rh 1.505 2.123 -0.002", "Rh -1.505 -2.123 0.002", "Rh -1.504 2.123 0.001", "Rh -1.503 0.000 2.129", "Rh 1.503 0.000 -2.129", "Rh 1.504 0.000 2.128", "Rh -1.504 0.000 -2.128", "Al 3.010 0.000 0.000", "Al -3.010 0.000 0.000", "Al 0.000 -2.130 -2.140", "Al 0.000 2.130 2.140", "Al 0.001 -2.130 2.140", "Al -0.001 2.130 -2.140", "Al 0.000 4.213 0.000", "Al 2.986 2.110 2.123", "Al -2.986 -2.110 -2.123", "Al 2.985 -2.110 2.123", "Al 2.985 -2.110 -2.124", "Al 2.985 2.110 -2.124", "Al -2.985 -2.110 2.124", "Al -2.985 2.110 2.124", "Al -2.985 2.110 -2.123", "Al 0.000 -0.001 4.241", "Al 0.000 0.001 -4.241"]}, "run_times": ["r²SCAN relaxation of the perfect crystal, in the DFT code (2 atoms): 13 s on 8 vCPUs (AMD EPYC).", "a search of a boundary's structures on the learned potential PET-MAD (22 atoms): 45 s on 16 vCPUs (AMD EPYC).", "r²SCAN relaxation of a fault, with single points of it and of the perfect crystal, in the DFT code (22 atoms): 514 s on 16 vCPUs (AMD EPYC).", "a search of a guest's sites and forms on the learned potential PET-MAD (132 atoms): 48 s on 16 vCPUs (AMD EPYC).", "r²SCAN runs of the wide cell without a guest, in the DFT code, 2 runs (132 atoms): 329 to 511 s each on 16 vCPUs (AMD EPYC, Intel Xeon).", "r²SCAN relaxation and single point of a guest at one site, in the DFT code, 4 runs (132 atoms): 536 to 1,165 s each on 32 vCPUs (AMD EPYC, AMD EPYC 9755, Intel Xeon).", "r²SCAN relaxation and single point of a guest at one site, in the DFT code (132 atoms): 1,318 s on 16 vCPUs (Intel Xeon 6975P-C).", "PBEsol search for the perfect crystal's volume, in the DFT code (2 atoms): 5 s on 8 vCPUs (AMD EPYC).", "PBEsol single points on r²SCAN's structures, in the DFT code, 3 runs (132 atoms): 501 to 828 s each on 16 vCPUs (AMD EPYC 9755, Intel Xeon 6975P-C).", "RPBE search for the perfect crystal's volume, in the DFT code (2 atoms): 7 s on 8 vCPUs (AMD EPYC).", "RPBE single points on r²SCAN's structures, in the DFT code, 3 runs (132 atoms): 663 to 2,144 s each on 16 vCPUs (Intel Xeon, Intel Xeon 6975P-C)."]}